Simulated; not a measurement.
{"series": "Single impacts of Ar at 15 eV on Cu(111), along the normal, aimed at a point 0.1 Å from the middle of the widest gap between the top atoms", "what_changes": "the surface's ending or coverage, and with it the atoms at the aim", "about": "These values are gathered from the members' own records, and the series may have further members that aren't given here. A pair of members is compared in the methods that have both. The methods disagree on it if two put it in opposite orders, each by more than any stated margin, and it's otherwise too close to tell if one is within that margin. Signs are counted likewise. A percentage is null where the mean size is within the margin. Agreement between methods doesn't show that they're right.", "quantities": [{"quantity": "the share of its energy that the projectile takes away, in %", "methods_and_checks": [{"for": ["bare Cu(111)"], "about": "Each value is from one trajectory of a neutral atom into a slab at rest, by Born–Oppenheimer dynamics in VASP in the functional that is named. In r²SCAN this method passed our check against measured scattering and trapping of noble gases on Pt and W, which doesn't test damage or sputtering. The periodic cells are small, which can change what leaves and the damage. Such cells were tested against much larger ones with Ar, on a learned potential. Where either cell lost an atom off its top, both lost as many in about 70%. The counts of broken bonds differed by 28% of their mean. Bonds are judged by distance."}, {"for": ["bare Cu(111), after adding 9.1 Cl per nm²"], "about": "Each value is from one trajectory of a neutral atom into a slab at rest, by Born–Oppenheimer dynamics in VASP in the functional that is named. It hasn't been checked against measurements. The periodic cells are small, which can change what leaves and the damage. Such cells were tested against much larger ones with Ar, on a learned potential. Where either cell lost an atom off its top, both lost as many in about 70%. The counts of broken bonds differed by 28% of their mean. Bonds are judged by distance."}], "members": [{"member": "bare Cu(111)", "note": "In r²SCAN: The Ar is reflected, and keeps 2.17 eV (14.4% of its energy). Nothing else leaves within 217 fs. No bond is left broken or new.", "r²SCAN": 14.4}, {"member": "bare Cu(111), after adding 9.1 Cl per nm²", "note": "In r²SCAN: The Ar is reflected, and keeps 2.54 eV (16.9% of its energy). Nothing else leaves within 193 fs. Its own record lists a doubt.", "r²SCAN": 16.9}]}, {"quantity": "the projectile's greatest depth beneath the top layer of Cu atoms, in Å", "methods_and_checks": [{"for": ["bare Cu(111)"], "about": "Each value is from one trajectory of a neutral atom into a slab at rest, by Born–Oppenheimer dynamics in VASP in the functional that is named. In r²SCAN this method passed our check against measured scattering and trapping of noble gases on Pt and W, which doesn't test damage or sputtering. That layer's height is the one above which the slab at rest has about one such atom per 30 Å²."}, {"for": ["bare Cu(111), after adding 9.1 Cl per nm²"], "about": "Each value is from one trajectory of a neutral atom into a slab at rest, by Born–Oppenheimer dynamics in VASP in the functional that is named. It hasn't been checked against measurements. That layer's height is the one above which the slab at rest has about one such atom per 30 Å²."}], "members": [{"member": "bare Cu(111)", "note": "Its highest Cu, which is bonded to 9 Cu, lies 0.0 Å above that layer, and its highest atom of any kind 0.0 Å.", "r²SCAN": -0.68}, {"member": "bare Cu(111), after adding 9.1 Cl per nm²", "note": "Its highest Cu, which is bonded to 9 Cu and 3 Cl, lies 0.2 Å above that layer, and its highest atom of any kind 1.8 Å. Its own record lists a doubt.", "r²SCAN": -1.07}]}, {"quantity": "the greatest kinetic energy of any of the slab's atoms, in eV", "methods_and_checks": [{"for": ["bare Cu(111)"], "about": "Each value is from one trajectory of a neutral atom into a slab at rest, by Born–Oppenheimer dynamics in VASP in the functional that is named. In r²SCAN this method passed our check against measured scattering and trapping of noble gases on Pt and W, which doesn't test damage or sputtering."}, {"for": ["bare Cu(111), after adding 9.1 Cl per nm²"], "about": "Each value is from one trajectory of a neutral atom into a slab at rest, by Born–Oppenheimer dynamics in VASP in the functional that is named. It hasn't been checked against measurements."}], "members": [{"member": "bare Cu(111)", "r²SCAN": 3.07}, {"member": "bare Cu(111), after adding 9.1 Cl per nm²", "note": "Its own record lists a doubt.", "r²SCAN": 10.01}]}, {"quantity": "the potential energy at the step with the greatest force on the projectile, in eV", "methods_and_checks": ["Single points in VASP on structures from one r²SCAN trajectory for each member, counted from the slab at rest and the projectile far away. All the methods share those structures, and what an impact leaves is partly chance, so their agreement doesn't make a jump between members a trend. No such energy has been checked against a measurement."], "members": [{"member": "bare Cu(111)", "r²SCAN": 9.3, "r²SCAN+rVV10": 9.07, "PBEsol": 8.67, "RPBE": 10.57}, {"member": "bare Cu(111), after adding 9.1 Cl per nm²", "note": "Its own record lists a doubt.", "r²SCAN": 10.26, "r²SCAN+rVV10": 10.0, "PBEsol": 9.81, "RPBE": 11.38}], "agreement": {"margin": 0.2, "all methods": {"on_each_member's_sign": {"agree": 2, "disagree": 0}, "on_each_pair's_order": {"agree": 1, "disagree": 0}}, "r²SCAN+rVV10 against r²SCAN": {"on_each_member's_sign": {"agree": 2, "disagree": 0}, "on_each_pair's_order": {"agree": 1, "disagree": 0}, "mean_difference": -0.245, "mean_absolute_difference_as_percent_of_the_mean_size": 2.5, "mean_absolute_difference_in_changes_between_members_as_percent_of_their_mean_size": 3.1}, "PBEsol against r²SCAN": {"on_each_member's_sign": {"agree": 2, "disagree": 0}, "on_each_pair's_order": {"agree": 1, "disagree": 0}, "mean_difference": -0.54, "mean_absolute_difference_as_percent_of_the_mean_size": 5.5, "mean_absolute_difference_in_changes_between_members_as_percent_of_their_mean_size": 18.8}, "RPBE against r²SCAN": {"on_each_member's_sign": {"agree": 2, "disagree": 0}, "on_each_pair's_order": {"agree": 1, "disagree": 0}, "mean_difference": 1.2, "mean_absolute_difference_as_percent_of_the_mean_size": 12.2, "mean_absolute_difference_in_changes_between_members_as_percent_of_their_mean_size": 15.6}}}]}